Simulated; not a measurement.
{"title": "Diffusion of Mo through ZrN, as an interstitial", "series": ["Guests in ZrN, between the sites", "Mo in conducting nitrides, between the sites"], "method": "Plane-wave PAW DFT in our DFT code, in a neutral periodic cell of the ideal crystal, of fixed size, at 0 K, with no zero-point energy or spin–orbit coupling. The learned potential PET-OMat-S 1.0 proposed starting structures, and gives none of the values. r²SCAN relaxed them with quicker settings: a 2×2×2 k-mesh, a smearing of 0.2 eV, coarser grids, larger cores for a host's late metals, and plane waves that fade out around 390 eV. r²SCAN's energies are single points at those structures, on a 6×6×6 mesh (interpolated from a coarser one) with that cutoff at 510 eV and a search for lower electronic and magnetic states, and are extrapolated from a smearing of 0.1 eV to none. PBEsol, RPBE and optB86b-vdW gave single points on the coarse mesh, with spin only where r²SCAN has moments and with those structures stretched to each one's own lattice, and take r²SCAN's correction for the mesh. HSE06 did likewise at r²SCAN's lattice, for r²SCAN's lowest form and highest saddle alone, though a hybrid on so coarse a mesh is unreliable in a conductor.", "search": "The potential found 5 forms and tried 29 paths between them. r²SCAN then made 11 relaxations, screened the saddles that could matter by single points, and made 4 climbing-image elastic bands, from bent starts. No saddle's vibrations were calculated. The search lets the guest push out a host atom that stays near, but adds no other defect to the ideal crystal. This is diffusion through the perfect lattice, while in a real film grain boundaries are often much faster.", "definitions": "The migration barrier is the highest saddle of the lowest path found on which the guest can travel without end, over the defect's lowest form. The highest saddle over the guest's own element is the solution energy plus the barrier. The guest comes from body-centred cubic Mo. A relaxation volume is by how much the defect would swell a free crystal, and directions are on the conventional cell's three axes.", "known_errors": "Interstitials' barriers in compounds haven't been checked against measurements. In tests, a final mesh 1.6 times as dense moved 9 barriers by 0.01 eV on average (0.4% of their size, and 0.03 eV at most), and 21 vacancies' formation energies by 0.03 eV on average (1.4% of their size, and 0.13 eV at most). Cells of twice the size moved 14 barriers by 0.09 eV on average (3.0% of their size, and 0.39 eV at most), and 12 vacancies' formation energies by 0.07 eV on average (2.3% of their size, and 0.29 eV at most). VASP in our DFT code's place moved 7 barriers by 0.01 eV on average (0.3% of their size, and 0.02 eV at most), and 4 vacancies' formation energies by 0.01 eV on average (0.3% of their size, and 0.02 eV at most). The search can miss a lower path or form. Of 53 routes that a test searched again, twice as hard and with other potentials, 4 ended with a saddle or a resting form over 0.1 eV lower, and 2 with one that much higher, by up to 23% of the barrier. ", "host": {"name": "ZrN", "structure": "rock salt", "space_group": "Fm-3m (225)", "r²SCAN lattice constants, Å": [4.586, 4.586, 4.586], "r²SCAN bulk modulus, GPa": 262, "supercell": "128 sites, at least 12.97 Å from their images", "formation energy, eV per atom": {"r²SCAN": -1.94, "PBEsol": -1.94, "RPBE": -1.54, "optB86b-vdW": -1.95}, "r²SCAN mean Bader charges, e": {"Zr": 1.98, "N": -1.98}, "r²SCAN chemical potentials, in eV from the pure elements'": {"Zr-rich (where N vacancies cost nothing)": {"Zr": -0.4, "N": -3.48}, "N-rich (where Zr vacancies cost nothing)": {"Zr": -2.62, "N": -1.26}}}, "values": {"migration barrier, eV": {"r²SCAN": 1.44, "PBEsol": 1.54, "RPBE": 1.4, "optB86b-vdW": 1.46, "HSE06": 1.58}, "solution energy, eV": {"r²SCAN": 9.73, "PBEsol": 9.79, "RPBE": 9.29, "optB86b-vdW": 9.65}, "highest saddle over the guest's own element, eV": {"r²SCAN": 11.17, "PBEsol": 11.32, "RPBE": 10.69, "optB86b-vdW": 11.1}, "directions": "That barrier is for travel in all three dimensions.", "agreement": "r²SCAN, PBEsol, RPBE and optB86b-vdW put the migration barrier from 1.40 to 1.54 eV, a spread of 10% of r²SCAN's value."}, "rates": {"about": "Each is log₁₀ of a rate in s⁻¹, as ν exp(−E/kT) with that functional's energy. ν is 6.1 THz, the frequency in a sine-shaped well of the limiting hop's r²SCAN height, length and mass. That leaves out the entropy and the number of equivalent hops, which can add two or more decades, and an error of 0.1 eV is 0.75 decades at 400 °C.", "one interstitial's passages over the highest saddle": {"100 °C": {"r²SCAN": -6.7, "PBEsol": -8.0, "RPBE": -6.1, "optB86b-vdW": -6.9}, "400 °C": {"r²SCAN": 2.0, "PBEsol": 1.3, "RPBE": 2.3, "optB86b-vdW": 1.9}, "800 °C": {"r²SCAN": 6.0, "PBEsol": 5.6, "RPBE": 6.2, "optB86b-vdW": 5.9}}}, "the lowest form, in r²SCAN": {"form": "The guest lies off the sites, 1.14 Å from the nearest. Empty or shared site: Zr (1.1 Å from the guest). An atom of Zr (2.2 Å from the guest) lies off the sites, 2.1 Å from an atom of N.", "guest's nearest atoms' distances, Å": {"N": [2.04, 2.04, 2.04], "Zr": [2.22, 2.59, 2.59, 2.59]}, "guest's Bader charge, e": 0.37, "guest's Bader volume, Å³": 13.9, "guest's moment, μB": 0.0, "relaxation volume, Å³": 24.9, "atoms around the guest (x y z from it, Å)": "N -1.85 0.61 0.61; N 0.61 -1.85 0.61; N 0.61 0.61 -1.85; Zr 1.28 1.28 1.28; Zr -1.77 -1.77 0.67; Zr -1.77 0.67 -1.77; Zr 0.67 -1.77 -1.77; N -1.71 -1.71 -1.71; N 0.71 3.22 0.71; N 0.71 0.71 3.22; N 3.22 0.71 0.71; Zr -1.59 2.90 0.65; Zr -1.59 0.65 2.90; Zr 0.65 -1.59 2.90; Zr 0.65 2.90 -1.59; Zr 2.91 0.65 -1.59; Zr 2.91 -1.59 0.65"}, "the highest saddle, in r²SCAN": {"on a hop in which": "the guest moves 1.38 Å", "guest's nearest atoms' distances, Å": {"N": [2.06, 2.1, 2.5, 2.5], "Zr": [2.26, 2.27, 2.61, 2.64]}, "guest's Bader charge, e": 0.15, "guest's Bader volume, Å³": 13.9, "guest's moment, μB": 0.0, "relaxation volume, Å³": 26.1, "atoms around the guest (x y z from it, Å)": "N -0.34 1.44 1.44; N -0.37 -1.46 -1.46; Zr -0.59 1.49 -1.60; Zr -0.59 -1.60 1.49; N 1.87 -1.21 1.14; N 1.87 1.14 -1.21; Zr 1.97 1.21 1.22; Zr 1.94 -1.27 -1.27; Zr -2.58 1.06 1.06; Zr -2.58 -1.14 -1.14; N -2.79 1.19 -1.28; N -2.79 -1.28 1.19"}, "path": {"about": "Energies here are r²SCAN's with the quicker settings, over form A, which is the lowest with the final ones. These hops can be repeated without end, and each round advances the guest by 1.62 Å along [1 -1 0] on average.", "forms": {"A": {"energy, eV": 0.0, "form": "The guest lies off the sites, 1.14 Å from the nearest. Empty or shared site: Zr (1.1 Å from the guest). An atom of Zr (2.2 Å from the guest) lies off the sites, 2.1 Å from an atom of N."}}, "hops": [{"from": "A", "to": "A", "in which": "the guest moves 1.38 Å", "top, eV": 1.37}, {"from": "A", "to": "A", "in which": "the guest moves 1.32 Å and an atom of Zr moves 1.24 Å", "top, eV": 0.88}]}, "run_times": ["r²SCAN relaxation of the perfect supercell, in our DFT code (128 atoms): 57 s on 16 vCPUs (AMD EPYC).", "r²SCAN single points at the full cutoff, on the fine mesh with a search for lower electronic states, and on the coarse mesh, in our DFT code, 3 runs (128 to 129 atoms): 1,027 to 2,099 s each on 16 vCPUs (AMD EPYC, Intel Xeon).", "single points in PBEsol, RPBE, optB86b-vdW, in our DFT code, 2 runs (128 to 129 atoms): 121 to 487 s each on 8 vCPUs (AMD EPYC).", "relaxations of a reference crystal or molecule in each functional, in our DFT code, 8 runs (1 to 2 atoms): 6 to 15 s each on 8 vCPUs (AMD EPYC).", "a search for forms and paths with the learned potential PET-OMat-S 1.0, which only proposes structures (129 atoms): 660 s on 8 vCPUs (AMD EPYC).", "a stretch of the search for the lowest path, which is many r²SCAN relaxations and elastic bands, in our DFT code, 2 runs (129 atoms): 2 to 3,024 s each on 16 vCPUs (AMD EPYC).", "single points in HSE06, in our DFT code (129 atoms): 54 s on one H200."]}